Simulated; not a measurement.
{"series": "the band offsets of amorphous HfO₂ on monolayer MoS₂ and of stacks of the same bonding, by the sheet's metal", "what_changes": "the sheet's metal", "about": "These values are gathered from the members' own records, and the series may have further members that aren't given here. A pair of members is compared in the methods that have both. The methods disagree on it if two put it in opposite orders, each by more than any stated margin, and it's otherwise too close to tell if one is within that margin. Signs are counted likewise. A percentage is null where the mean size is within the margin. Agreement between methods doesn't show that they're right.", "quantities": [{"quantity": "the barrier for holes at interface 1, in eV", "methods_and_checks": ["Plane-wave PAW DFT, with waves that fade out about a cutoff of 510 eV and end at 561, the one k-point (¼, ¼, ¼) and 0.01 eV of Gaussian smearing. The meta-GGA r²SCAN and the screened hybrid HSE06 each relaxed all the atoms, at a fixed lattice. In this stack r²SCAN has rVV10 and HSE06 has D3(BJ), and the others have no dispersion. A layer's band edges are calculated apart, in the same functional on a k-mesh, and lined up by the potential at its inner atoms. They are the bulk material's, and lack a thin layer's confinement, though a monolayer's are those of the lone sheet. A crystal's have r²SCAN's shift from spin–orbit coupling, which nothing else has, and a glass's lie in the tails of its bands. Against 36 measured valence offsets at insulators, HSE06 was 0.73 eV off on average (36% of their size), mostly too low. That missed our marks, but beat predicting no change between like cases. Against 21 measured barriers for electrons, counted from either edge of the channel, HSE06 was 0.62 eV off on average (19% of their size). That missed our marks, but beat predicting no change between like cases. Laboratories differ by over 1 eV on several of these pairs, and many samples have an interlayer that these stacks lack."], "members": [{"member": "Mo (from monolayer MoS₂ into amorphous HfO₂)", "HSE06": 0.82, "HISS": 1.25, "TASK": 0.36, "r²SCAN": 0.41}, {"member": "W (from monolayer WS₂ into amorphous HfO₂)", "HSE06": 1.26, "HISS": 1.71, "TASK": 0.72, "r²SCAN": 0.78}], "agreement": {"margin": 0.05, "HISS against HSE06": {"on_each_member's_sign": {"agree": 2, "disagree": 0}, "on_each_pair's_order": {"agree": 1, "disagree": 0}, "mean_difference": 0.44, "mean_absolute_difference_as_percent_of_the_mean_size": 42.3, "mean_absolute_difference_in_changes_between_members_as_percent_of_their_mean_size": 4.5}, "TASK against HSE06": {"on_each_member's_sign": {"agree": 2, "disagree": 0}, "on_each_pair's_order": {"agree": 1, "disagree": 0}, "mean_difference": -0.5, "mean_absolute_difference_as_percent_of_the_mean_size": 48.1, "mean_absolute_difference_in_changes_between_members_as_percent_of_their_mean_size": 18.2}, "r²SCAN against HSE06": {"on_each_member's_sign": {"agree": 2, "disagree": 0}, "on_each_pair's_order": {"agree": 1, "disagree": 0}, "mean_difference": -0.445, "mean_absolute_difference_as_percent_of_the_mean_size": 42.8, "mean_absolute_difference_in_changes_between_members_as_percent_of_their_mean_size": 15.9}}}, {"quantity": "the barrier for electrons at interface 1, in eV", "methods_and_checks": ["Plane-wave PAW DFT, with waves that fade out about a cutoff of 510 eV and end at 561, the one k-point (¼, ¼, ¼) and 0.01 eV of Gaussian smearing. The meta-GGA r²SCAN and the screened hybrid HSE06 each relaxed all the atoms, at a fixed lattice. In this stack r²SCAN has rVV10 and HSE06 has D3(BJ), and the others have no dispersion. A layer's band edges are calculated apart, in the same functional on a k-mesh, and lined up by the potential at its inner atoms. They are the bulk material's, and lack a thin layer's confinement, though a monolayer's are those of the lone sheet. A crystal's have r²SCAN's shift from spin–orbit coupling, which nothing else has, and a glass's lie in the tails of its bands. Against 36 measured valence offsets at insulators, HSE06 was 0.73 eV off on average (36% of their size), mostly too low. That missed our marks, but beat predicting no change between like cases. Against 21 measured barriers for electrons, counted from either edge of the channel, HSE06 was 0.62 eV off on average (19% of their size). That missed our marks, but beat predicting no change between like cases. Laboratories differ by over 1 eV on several of these pairs, and many samples have an interlayer that these stacks lack."], "members": [{"member": "Mo (from monolayer MoS₂ into amorphous HfO₂)", "HSE06": 2.62, "HISS": 2.96, "TASK": 3.2, "r²SCAN": 2.27}, {"member": "W (from monolayer WS₂ into amorphous HfO₂)", "HSE06": 2.23, "HISS": 2.49, "TASK": 2.82, "r²SCAN": 1.93}], "agreement": {"margin": 0.05, "HISS against HSE06": {"on_each_member's_sign": {"agree": 2, "disagree": 0}, "on_each_pair's_order": {"agree": 1, "disagree": 0}, "mean_difference": 0.3, "mean_absolute_difference_as_percent_of_the_mean_size": 12.4, "mean_absolute_difference_in_changes_between_members_as_percent_of_their_mean_size": 20.5}, "TASK against HSE06": {"on_each_member's_sign": {"agree": 2, "disagree": 0}, "on_each_pair's_order": {"agree": 1, "disagree": 0}, "mean_difference": 0.585, "mean_absolute_difference_as_percent_of_the_mean_size": 24.1, "mean_absolute_difference_in_changes_between_members_as_percent_of_their_mean_size": 2.6}, "r²SCAN against HSE06": {"on_each_member's_sign": {"agree": 2, "disagree": 0}, "on_each_pair's_order": {"agree": 1, "disagree": 0}, "mean_difference": -0.325, "mean_absolute_difference_as_percent_of_the_mean_size": 13.4, "mean_absolute_difference_in_changes_between_members_as_percent_of_their_mean_size": 12.8}}}, {"quantity": "the barrier for holes at interface 2, in eV", "methods_and_checks": ["Plane-wave PAW DFT, with waves that fade out about a cutoff of 510 eV and end at 561, the one k-point (¼, ¼, ¼) and 0.01 eV of Gaussian smearing. The meta-GGA r²SCAN and the screened hybrid HSE06 each relaxed all the atoms, at a fixed lattice. In this stack r²SCAN has rVV10 and HSE06 has D3(BJ), and the others have no dispersion. A layer's band edges are calculated apart, in the same functional on a k-mesh, and lined up by the potential at its inner atoms. They are the bulk material's, and lack a thin layer's confinement, though a monolayer's are those of the lone sheet. A crystal's have r²SCAN's shift from spin–orbit coupling, which nothing else has, and a glass's lie in the tails of its bands. Against 36 measured valence offsets at insulators, HSE06 was 0.73 eV off on average (36% of their size), mostly too low. That missed our marks, but beat predicting no change between like cases. Against 21 measured barriers for electrons, counted from either edge of the channel, HSE06 was 0.62 eV off on average (19% of their size). That missed our marks, but beat predicting no change between like cases. Laboratories differ by over 1 eV on several of these pairs, and many samples have an interlayer that these stacks lack."], "members": [{"member": "Mo (from monolayer MoS₂ into amorphous HfO₂)", "HSE06": 0.91, "HISS": 1.33, "TASK": 0.42, "r²SCAN": 0.51}, {"member": "W (from monolayer WS₂ into amorphous HfO₂)", "HSE06": 1.35, "HISS": 1.79, "TASK": 0.77, "r²SCAN": 0.87}], "agreement": {"margin": 0.05, "HISS against HSE06": {"on_each_member's_sign": {"agree": 2, "disagree": 0}, "on_each_pair's_order": {"agree": 1, "disagree": 0}, "mean_difference": 0.43, "mean_absolute_difference_as_percent_of_the_mean_size": 38.1, "mean_absolute_difference_in_changes_between_members_as_percent_of_their_mean_size": 4.5}, "TASK against HSE06": {"on_each_member's_sign": {"agree": 2, "disagree": 0}, "on_each_pair's_order": {"agree": 1, "disagree": 0}, "mean_difference": -0.535, "mean_absolute_difference_as_percent_of_the_mean_size": 47.3, "mean_absolute_difference_in_changes_between_members_as_percent_of_their_mean_size": 20.5}, "r²SCAN against HSE06": {"on_each_member's_sign": {"agree": 2, "disagree": 0}, "on_each_pair's_order": {"agree": 1, "disagree": 0}, "mean_difference": -0.44, "mean_absolute_difference_as_percent_of_the_mean_size": 38.9, "mean_absolute_difference_in_changes_between_members_as_percent_of_their_mean_size": 18.2}}}, {"quantity": "the barrier for electrons at interface 2, in eV", "methods_and_checks": ["Plane-wave PAW DFT, with waves that fade out about a cutoff of 510 eV and end at 561, the one k-point (¼, ¼, ¼) and 0.01 eV of Gaussian smearing. The meta-GGA r²SCAN and the screened hybrid HSE06 each relaxed all the atoms, at a fixed lattice. In this stack r²SCAN has rVV10 and HSE06 has D3(BJ), and the others have no dispersion. A layer's band edges are calculated apart, in the same functional on a k-mesh, and lined up by the potential at its inner atoms. They are the bulk material's, and lack a thin layer's confinement, though a monolayer's are those of the lone sheet. A crystal's have r²SCAN's shift from spin–orbit coupling, which nothing else has, and a glass's lie in the tails of its bands. Against 36 measured valence offsets at insulators, HSE06 was 0.73 eV off on average (36% of their size), mostly too low. That missed our marks, but beat predicting no change between like cases. Against 21 measured barriers for electrons, counted from either edge of the channel, HSE06 was 0.62 eV off on average (19% of their size). That missed our marks, but beat predicting no change between like cases. Laboratories differ by over 1 eV on several of these pairs, and many samples have an interlayer that these stacks lack."], "members": [{"member": "Mo (from monolayer MoS₂ into amorphous HfO₂)", "HSE06": 2.52, "HISS": 2.88, "TASK": 3.14, "r²SCAN": 2.18}, {"member": "W (from monolayer WS₂ into amorphous HfO₂)", "HSE06": 2.14, "HISS": 2.42, "TASK": 2.76, "r²SCAN": 1.84}], "agreement": {"margin": 0.05, "HISS against HSE06": {"on_each_member's_sign": {"agree": 2, "disagree": 0}, "on_each_pair's_order": {"agree": 1, "disagree": 0}, "mean_difference": 0.32, "mean_absolute_difference_as_percent_of_the_mean_size": 13.7, "mean_absolute_difference_in_changes_between_members_as_percent_of_their_mean_size": 21.1}, "TASK against HSE06": {"on_each_member's_sign": {"agree": 2, "disagree": 0}, "on_each_pair's_order": {"agree": 1, "disagree": 0}, "mean_difference": 0.62, "mean_absolute_difference_as_percent_of_the_mean_size": 26.6, "mean_absolute_difference_in_changes_between_members_as_percent_of_their_mean_size": 0.0}, "r²SCAN against HSE06": {"on_each_member's_sign": {"agree": 2, "disagree": 0}, "on_each_pair's_order": {"agree": 1, "disagree": 0}, "mean_difference": -0.32, "mean_absolute_difference_as_percent_of_the_mean_size": 13.7, "mean_absolute_difference_in_changes_between_members_as_percent_of_their_mean_size": 10.5}}}]}